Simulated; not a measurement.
{"series": "Adsorption of CF2 on H-ended Ge", "what_changes": "the face", "about": "These values are gathered from the members' own records, and the series may have further members that aren't given here. A pair of members is compared in the methods that have both. The methods disagree on it if two put it in opposite orders, each by more than any stated margin, and it's otherwise too close to tell if one is within that margin. Signs are counted likewise. A percentage is null where the mean size is within the margin. Agreement between methods doesn't show that they're right.", "quantities": [{"quantity": "adsorption energy, in eV", "methods_and_checks": ["Plane-wave PAW DFT, with one adsorbate in a periodic slab's cell. A learned potential proposed the poses, r²SCAN+rVV10 relaxed the best, and the other functionals took its lowest structure, which they relaxed again on metals and left as it was elsewhere, so another form may be lower in them. Each value is for the lowest structure found in which the adsorbate stays whole, counted from the clean slab and the free adsorbate, and is negative for binding. A member that reacted in every start, or in effect in its lowest structure, is missing. Reactions weren't searched for and no barrier was calculated, so a member with no remark on a lower product may be only metastable too. Members can also differ in their cell, as each one's coverage shows, and unlike surfaces in their slab's thickness and in how fully they're ended."], "members": [{"member": "Ge(100)-(2×1), with one H on each dimer atom", "note": "0.8 per nm²; C bonded to the surface's H at 1.23 Å; the search also met a lower product of a reaction, at -2.70 eV in r²SCAN+rVV10; its class is unchecked against measurements", "r²SCAN+rVV10": -0.35, "rev-vdW-DF2": -0.37, "RPBE-D3": -0.28, "HSE06-D3": -0.13, "ωB97M-V": 0.36}, {"member": "Ge(110), with one H on each top Ge atom", "note": "0.7 per nm²; C bonded to the surface's H at 1.23 Å; the search also met a lower product of a reaction, at -2.66 eV in r²SCAN+rVV10; its class is unchecked against measurements", "r²SCAN+rVV10": -0.32, "rev-vdW-DF2": -0.39, "RPBE-D3": -0.33, "HSE06-D3": -0.13, "ωB97M-V": 0.43}, {"member": "Ge(111), with one H on each top Ge atom", "note": "0.8 per nm²; C bonded to the surface's H at 1.25 Å; the search also met a lower product of a reaction, at -2.71 eV in r²SCAN+rVV10; its class is unchecked against measurements", "r²SCAN+rVV10": -0.28, "rev-vdW-DF2": -0.31, "RPBE-D3": -0.25, "HSE06-D3": -0.08, "ωB97M-V": 0.44}], "agreement": {"margin": 0.05, "all methods": {"on_each_member's_sign": {"agree": 0, "disagree": 3}, "on_each_pair's_order": {"agree": 0, "disagree": 0, "too_close_to_tell": 3}}, "rev-vdW-DF2 against r²SCAN+rVV10": {"on_each_member's_sign": {"agree": 3, "disagree": 0}, "on_each_pair's_order": {"agree": 1, "disagree": 0, "too_close_to_tell": 2}, "mean_difference": -0.04, "mean_absolute_difference_as_percent_of_the_mean_size": 12.6, "mean_absolute_difference_in_changes_between_members_as_percent_of_their_mean_size": null}, "RPBE-D3 against r²SCAN+rVV10": {"on_each_member's_sign": {"agree": 3, "disagree": 0}, "on_each_pair's_order": {"agree": 0, "disagree": 0, "too_close_to_tell": 3}, "mean_difference": 0.03, "mean_absolute_difference_as_percent_of_the_mean_size": 11.6, "mean_absolute_difference_in_changes_between_members_as_percent_of_their_mean_size": null}, "HSE06-D3 against r²SCAN+rVV10": {"on_each_member's_sign": {"agree": 3, "disagree": 0}, "on_each_pair's_order": {"agree": 0, "disagree": 0, "too_close_to_tell": 3}, "mean_difference": 0.203, "mean_absolute_difference_as_percent_of_the_mean_size": 64.2, "mean_absolute_difference_in_changes_between_members_as_percent_of_their_mean_size": null}, "ωB97M-V against r²SCAN+rVV10": {"on_each_member's_sign": {"agree": 0, "disagree": 3}, "on_each_pair's_order": {"agree": 1, "disagree": 0, "too_close_to_tell": 2}, "mean_difference": 0.727, "mean_absolute_difference_as_percent_of_the_mean_size": 229.5, "mean_absolute_difference_in_changes_between_members_as_percent_of_their_mean_size": null}}}]}